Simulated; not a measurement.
{"reaction": "SiH2(OCH3)2 + SiH4 → SiH3OCH3 + SiH3OCH3", "what": "Exchange of ligands in the gas: CH3O on Si changes places with H on the Si of SiH4.", "about": "One reaction of two uncharged molecules in the gas. The first is a precursor for atomic layer or chemical vapour deposition, a fragment of one or the product of its earlier exchanges, and the other a co-reactant, etchant, by-product or radical that it may meet. Such reactions run where doses overlap, and are only analogues of those on a surface. The reaction was listed by rule, so the same pair may react faster in another way, and its molecules may never have been made. Each is taken as a monomer, though some, such as BH3 and many of Al's, dimerise. Formulas show which atoms are joined, and no multiple bonds.", "method": {"program": "PySCF 2.15.1, in Gaussian basis sets with density fitting. Elements beyond Kr have scalar-relativistic core potentials, and lighter ones no relativity.", "search": "The learned potential OrbMol-v2 searched each molecule's shapes, conformers and spins. It sought the path from random guesses with the bonds half made, and by drawing the free molecules together, and followed each saddle down on both sides. Isomers of one complex are taken to interconvert freely.", "structures": "The lowest few forms of each molecule and the lowest path's saddles were relaxed in ωB97X-D3(BJ), in def2-TZVP with def2-SVP on C and H. So were that path's intermediates, and the reactants' complex and the deepest one where the potential binds them by over 34 kJ/mol, in one whole spin. That functional also gave the harmonic vibrations (by finite differences), the dipoles, the Mayer bond orders and the Hirshfeld charges, whose free atoms are spherical, spin-restricted Hartree–Fock ones.", "energies": "Single points on those structures in def2-TZVPD, with no counterpoise correction. ωB97M-V is the main method, and each molecule has the spin that is lowest in it. Open shells are unrestricted, and so is a singlet saddle, pair's complex or molecule with a partly filled d shell, where ωB97X-D3(BJ) finds that lower. Those states were tested for stability only in that functional, from which the others start. The d⁰ molecules of Cr, Ru and Os were tested too, unless a doubt says otherwise, but are taken as open shells only where all four functionals prefer that by 8 kJ/mol or more, since exact exchange favours it. Other singlet molecules are restricted and untested. r²SCAN has no exact exchange, and usually puts barriers too low. Spin–orbit coupling is left out, but for the levels of free O, OH and halogen atoms, which are from separate first-order PBE0 runs in our DFT code.", "CCSD(T)": "On restricted Hartree–Fock orbitals with a frozen core, in def2-TZVPP, plus MP2's change on going to def2-QZVPP. It isn't extrapolated to a complete basis. Transition metals' outer s and p shells, and the d shells of Ga to Br and In to I, are correlated in these valence bases with no counterpoise correction, which overbinds their saddles and complexes (by up to 26 kJ/mol, or 39%, in a few tests in MP2).", "thermal_terms": "Ideal gases at 1 bar, of rigid rotors with unscaled harmonic vibrations, each in one conformer. The entropy of modes under about 100 cm⁻¹ is damped by Grimme's formula. All the methods share these terms.", "rates": "Transition-state theory from the free reactants over each saddle, with Eckart's tunnelling. That is in series with their meeting, as hard spheres 5 Å across, and with the products' parting, by detailed balance with such a meeting (or for a single product, with its falling apart at kT/h). They're forward rates, in the limit of high pressure, with any complex in a steady state. An error of 10 kJ/mol changes one eightfold at 300 °C. The shared entropies' error can be tenfold too, and isn't in the spread."}, "known_errors": ["Against measurements on small molecules, ωB97M-V missed three of our five marks. Its reaction enthalpies are off by 7 kJ/mol on average (8%) in 27 cases with no transition metal, which passed, and by 20 (24%) in 14 with one, which missed. Its 16 rates of abstraction are off threefold on average, which passed. Its 12 other rates are off twentyfold, and their changes between like cases by 106%, which missed. The worst are its only two of transition metals: Ti(NMe2)4 with NH3 is ten million times too slow, for no known reason, and Fe(CO)4 with H2, which changes spin, 20,000 times too fast. Its 20 activation energies are off by 7 kJ/mol (42%), which missed. In that order CCSD(T), which lacks that Ti case, is off by 6%, 16%, elevenfold, eightfold and 21%. Four more cases have no calculated rate. Nearly all the rates are of silanes and germanes, and none is of Mo, W, Ru, Rh or Ir, nor of an exchange between centres, a silylation, an addition to an oxo or a transfer of O.", "In 47 random cases with a rate, most of them small, a separate search from other random starts gave one over ten times higher in 1 (2%), by 300,000 times, and over ten times lower in 2.", "DFT refines only the potential's lowest saddle for a stage, unless that fails. "], "molecules": {"SiH2(OCH3)2": {"spin": "singlet", "reacting_bonds": ["Si–O 1.64 Å, order 1.16"], "charges_e": ["Si +0.44"], "dipole_D": 1.22, "symmetry_number": 2}, "SiH4": {"spin": "singlet", "reacting_bonds": ["Si–H 1.48 Å, order 0.96"], "charges_e": ["Si +0.29"], "dipole_D": 0.0, "symmetry_number": 12}, "SiH3OCH3": {"spin": "singlet", "reacting_bonds": ["Si–H 1.48 Å, order 0.96", "Si–O 1.65 Å, order 1.13"], "charges_e": ["Si +0.38"], "dipole_D": 1.22, "symmetry_number": 1}}, "reaction_enthalpy_at_298_K_kJ_mol": {"ωB97M-V": 30.3, "PW6B95-D3(BJ)": 29.4, "PBE0-D3(BJ)": 29.5, "r²SCAN-D4": 30.5, "CCSD(T)": 30.3, "range": "1.1 kJ/mol, 4% of their mean size", "signs": "agree"}, "of_which_zero_point_kJ_mol": 1.5, "reaction_entropy_at_298_K_J_mol_K": 28.9, "ωB97M-V_reaction_free_energy_at_1_bar_kJ_mol": {"100 °C": 19.1, "200 °C": 15.6, "300 °C": 12.0, "400 °C": 8.3}, "paths": [{"whole_spin": "singlet", "tries": 144, "path": "The lowest found. A lower one may exist.", "stages": [{"saddle_between": "the reactants' complex and an intermediate with both the old and the new bonds, by descents in DFT", "imaginary_mode_cm-1": "211i", "enthalpy_over_the_free_reactants_at_298_K_kJ_mol": {"ωB97M-V": 102.4, "PW6B95-D3(BJ)": 94.0, "PBE0-D3(BJ)": 92.5, "r²SCAN-D4": 94.0, "CCSD(T)": 106.4, "range": "13.9 kJ/mol, 14% of their mean size", "signs": "agree"}, "of_which_zero_point_kJ_mol": 9.8, "entropy_at_298_K_J_mol_K": -155.2, "parting": ["Si–O 1.74 Å, order 0.76", "Si–H 1.63 Å, order 0.56"], "forming": ["Si–H 1.79 Å, order 0.37", "Si–O 1.87 Å, order 0.57"], "other_bonds_between_the_two": ["Si–Si 2.83 Å, order 0.17"], "charge_on_the_first_reactants_atoms_e": 0.09, "structure_Å": "C 0.00 0.00 0.00; H -0.61 0.88 -0.27; H 0.03 -0.67 -0.87; H -0.50 -0.53 0.83; O 1.32 0.37 0.34; Si 1.55 1.36 1.66; H 0.85 2.61 1.29; H 0.96 0.59 2.78; O 3.28 1.35 1.50; C 4.07 0.63 0.53; H 3.91 -0.45 0.67; H 5.12 0.90 0.71; H 3.76 0.92 -0.48; Si 3.86 2.36 2.97; H 2.23 2.38 2.98; H 5.24 2.25 2.37; H 3.94 1.55 4.21; H 3.83 3.83 3.25"}]}], "rates": {"°C": [100, 200, 300, 400], "log10_rate_constant_cm3_per_molecule_and_s": {"ωB97M-V": [-28.8, -25.6, -23.4, -21.9], "PW6B95-D3(BJ)": [-27.6, -24.6, -22.7, -21.2], "PBE0-D3(BJ)": [-27.4, -24.5, -22.5, -21.1], "r²SCAN-D4": [-27.6, -24.6, -22.7, -21.2], "CCSD(T)": [-29.4, -26.0, -23.8, -22.2], "range": [2.0, 1.5, 1.3, 1.1]}, "ωB97M-V_log10_chance_per_collision": [-19.5, -16.3, -14.2, -12.7], "ωB97M-V_limited_at_300_°C_by": "a saddle", "ωB97M-V_tunnelling_factor_at_the_highest_saddle": [1.0, 1.0, 1.0, 1.0]}, "doubts": ["Some of these results are doubtful; see the notes after them."], "notes_on_the_results": {"doubts": ["In DFT the singlet path stops at an intermediate, and the rest of the way wasn't followed, so a higher saddle may have been missed."]}, "run_times": ["search over shapes, conformers and spins, with the learned potential OrbMol-v2, 3 runs (5 to 13 atoms): 13 to 36 s each on 4 vCPUs (AMD EPYC, Intel Xeon).", "ωB97X-D3(BJ) relaxations and vibrations, and single points in four functionals, in PySCF (13 atoms): 249 s on 8 vCPUs (Intel Xeon).", "ωB97X-D3(BJ) relaxations and vibrations, and single points in four functionals, in PySCF, 2 runs (5 to 9 atoms): 24 to 119 s each on 4 vCPUs (AMD EPYC, Intel Xeon).", "search for a reaction's path, with the learned potential OrbMol-v2, 2 runs (18 atoms): 569 to 658 s each on 16 vCPUs (AMD EPYC).", "ωB97X-D3(BJ) saddle search and vibrations, and single points in four functionals, in PySCF (18 atoms): 3,806 s on 8 vCPUs (Intel Xeon).", "CCSD(T) in a triple-zeta basis, and MP2 in that and a quadruple-zeta one, in PySCF (18 atoms): 1,484 s on 16 vCPUs (AMD EPYC).", "CCSD(T) in a triple-zeta basis, and MP2 in that and a quadruple-zeta one, in PySCF (13 atoms): 562 s on 8 vCPUs (AMD EPYC).", "CCSD(T) in a triple-zeta basis, and MP2 in that and a quadruple-zeta one, in PySCF, 2 runs (5 to 9 atoms): 38 to 110 s each on 4 vCPUs (AMD EPYC, Intel Xeon)."]}